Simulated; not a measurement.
{"formula": "La5IrS4", "space_group": "I4/m", "property": "orbital make-up of the electronic states", "method": {"name": "r²SCAN+rVV10, with Löwdin's projections of the states", "program": "our DFT code", "known_error": "In our tests on 61 crystals, our DFT code and VASP agreed within 0.05 eV on a centre and 1 point on a share nine times in ten, but another choice of orbitals often changes a share by 10 to 60% of itself, and typically moves a centre by 0.1 eV, or by 0.3 for an early metal's d and 0.7 for a metal's p."}, "notes": ["Our DFT code projects the states on free atoms' orbitals, made orthogonal by Löwdin's method, and our own script averages over energy, so counts and shares are approximate.", "A shell's centre is the mean energy of the middle 80% of its filled states, over all its element's atoms, and its marks are the means around their 10% and 90% points. Its count includes its share of the bonds, so a formally empty shell has one too.", "Energies are from the Fermi level, and states are counted down to −12 eV, or −17 for La 5d and S 3p. A shell may have gaps between its marks, so its centre is a mean and needn't be a level. Weight in a distant band can pull a mark far out, and the centre too.", "Densities of states are of both spins, and are converged to about 5%, except beside narrow peaks and in dips. Those at the Fermi level are averaged over about 0.1 eV, so beside a steep edge they take in its tail.", "The rest of the states lies in shells that aren't named, such as most elements' outer s, or in no orbital, as between the atoms. Most metals' empty p shells aren't projected on, so their neighbours' counts and shares take in part of that weight.", "The d shell of La is wide enough to take in part of the neighbours' states, so its weight in the filled states and at the Fermi level can be too high.", "The f shell of La is empty in the free atom, so its count is mixed in from other states, and its weight in the filled states and at the Fermi level depends much on the projection.", "These states are calculated without spin–orbit coupling, which would split Ir 5d."], "caution": "The crystal's structure or ground state is in some doubt; see the notes after the results.", "structure": {"cell": {"a": 9.303, "c": 5.975}, "sites": [["La", "2a", 0, 0, 0], ["La", "8h", 0.209, 0.402, 0], ["Ir", "2b", 0, 0, 0.5], ["S", "8h", 0.0964, 0.6958, 0]], "relaxed_in": "r²SCAN+rVV10", "starting_structure": "a guess, made by putting other elements into another crystal's structure, and relaxing or resizing it with learned potentials"}, "values": {"filled_shells": {"La 5d": {"electrons_per_atom": 2.0, "centre_eV": -3.05, "lower_mark_eV": null, "upper_mark_eV": -0.1}, "La 4f": {"electrons_per_atom": 0.2, "centre_eV": -2.53, "lower_mark_eV": -4.4, "upper_mark_eV": -0.1}, "Ir 5d": {"electrons_per_atom": 8.0, "centre_eV": -2.66, "lower_mark_eV": -3.2, "upper_mark_eV": -2.1}, "S 3p": {"electrons_per_atom": 4.5, "centre_eV": -4.33, "lower_mark_eV": -5.1, "upper_mark_eV": -3.5}}, "states_at_the_fermi_level_per_eV_per_atom": 0.88, "mean_states_per_eV_per_atom_in_ranges_from_the_fermi_level": {"−1.5 to 0 eV": 0.27, "−0.3 to 0 eV": 1.0, "0 to 0.3 eV": 0.63, "0 to 1.5 eV": 0.65}, "shares_at_the_fermi_level_percent": {"La 5d": 73, "La 4f": 8, "Ir 5d": 4, "S 3p": 3, "the rest": 11}, "states_at_the_fermi_level_per_eV_per_atom_of_its_element": {"La 5d": 1.29, "La 4f": 0.14, "Ir 5d": 0.37, "S 3p": 0.077}}, "ground_state": {"method": "r²SCAN+rVV10", "program": "our DFT code", "energy_above_hull_meV_per_atom": 23, "magnetic_order": "none"}, "notes_on_the_results": {"notes": ["Part of La 5d lies far down, among the s bands, which pull its lower mark down to −8.1 eV, so that isn't given as a value.", "Within 1.5 eV of the Fermi level the density of states, per eV and atom and averaged over about 0.1 eV, is highest (1.05) at the upper end of that range. Unaveraged, it is under 0.002, as in a gap or a very light band, from about −1.62 to −0.67 eV.", "The remaining notes are on the crystal's structure and ground state.", "Learned potentials relaxed some other structures of this formula and put them higher, and DFT didn't calculate them, so one may still be lower."]}, "run_times": {"this_property": ["Our DFT code, r²SCAN+rVV10 single point with density of states (10 atoms, 7×7×7 k-mesh, 13×13×13 k-mesh for the density of states): 49 s on 16 vCPUs (Intel Xeon)."]}}